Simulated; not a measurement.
{"formula": "NaOsO2F2", "space_group": "P2_1/c", "property": "effective masses", "method": {"name": "r²SCAN without spin–orbit coupling or phonons, as the bare bands' conductivity masses, averaged over each edge's carriers at 300 K", "program": "The DFT code and BoltzTraP2 26.3.1", "known_error": "We have no test on magnets, whose masses depend strongly on the functional."}, "notes": ["A carrier's mass is the harmonic mean over directions.", "The distance to the next band is the least at one k-point, among the states within 0.1 eV of the edge.", "Spin–orbit coupling on its heavy atoms can change the masses markedly.", "The moments are held in their order, which a real crystal may have lost at 300 K. Another order, even of nearly the same energy, can halve or double a heavy mass.", "Values are capped at 50 mₑ. A heavier mass is only rough, and the interpolation's noise can make it far too light.", "Coordinates of k are in the reciprocal axes of the conventional cell.", "The remaining notes are on the crystal's structure and ground state.", "With spin–orbit coupling a gap in r²SCAN is usually too narrow, so it needn't be nearer the real one than the gap without.", "The magnetic orders were compared without spin–orbit coupling, which is strong on Os, and can change which is lowest.", "r²SCAN can choose the wrong magnetic order, or give one to a crystal that really has none."], "caution": "Some of these results are doubtful; see the notes after them.", "structure": {"cell": {"a": 7.923, "b": 5.312, "c": 7.27, "beta": 100.98}, "sites": [["Na", "4e", 0.1393, 0.2092, 0.3895], ["Os", "4e", 0.3475, 0.7351, 0.2082], ["O", "4e", 0.3299, 0.6498, 0.9506], ["O", "4e", 0.4614, 0.0604, 0.7989], ["F", "4e", 0.1263, 0.543, 0.189], ["F", "4e", 0.1932, 0.0243, 0.1223]], "relaxed_in": "r²SCAN", "starting_structure": "a guess, made by putting other elements into another crystal's structure, and relaxing or resizing it with learned potentials"}, "values": {"electron_mass_mₑ": 1.9, "electron_masses_by_direction_mₑ": {"at 2° from c": 0.77, "along b": 5.0, "at 2° from the normal to the bc plane": 15}, "electron_density_of_states_mass_mₑ": 5.1, "effective_density_of_conduction_states_at_300_K_per_cm3": 2.9e+20, "conduction_bottom_at": "near k = (0.18, 0.13, −0.49)", "distance_to_the_next_conduction_band_of_its_spin_eV": 0.03, "hole_mass_mₑ": 2.1, "hole_masses_by_direction_mₑ": {"along c": 0.78, "along b": 6.5, "normal to the bc plane": "over 50"}, "hole_density_of_states_mass_mₑ": 7.9, "effective_density_of_valence_states_at_300_K_per_cm3": 5.6e+20, "valence_top_at": "near k = (0.34, 0.28, −0.25)", "distance_to_the_next_valence_band_of_its_spin_eV": 0.18}, "ground_state": {"method": "r²SCAN", "program": "dft", "energy_above_hull_meV_per_atom": 0, "magnetic_order": "antiferromagnetic"}, "notes_on_the_results": {"notes": ["The conduction band comes within 0.02 eV of its bottom at the zone-boundary point k = (0, 0, 0.5) too.", "The valence band comes within 0.02 eV of its top at a point near k = (0.33, 0.29, −0.25) too.", "Holes, whose edge lies at a point near k = (0.34, 0.28, −0.25): 0.78 mₑ along c, 6.55 along b and 160 normal to the bc plane, with a harmonic mean of 2.08. Their band comes within 0.02 eV of that edge at a point near k = (0.33, 0.29, −0.25). Their density-of-states mass, with all bands and valleys, is 7.92 mₑ. At the edge's own wavevector, the next band of its spin lies 0.40 eV lower. Among the states within 0.1 eV of the edge, that vertical distance falls to about 0.18 eV.", "The gap of these bands, 0.80 eV, is well under HSE06's, 2.00, so their edges may be other states than the real ones, or have other shapes.", "The interpolation failed our checks on a uniform k-mesh of 168 points, so these masses are from one of 480, with any finer points near the band edges.", "The remaining notes are on the crystal's structure and ground state.", "Without a U, the gap in r²SCAN of a compound with moments on an open d shell can be several times too narrow."]}, "run_times": {"this_property": ["r²SCAN single point with band energies, 14 runs (24 atoms, 128 k-points, spin-polarised): from 32 s (bands at 85 k-points) to 3.6 min (bands at 387 k-points) on 16 vCPUs (Intel Xeon), summing to 18 min.", "BoltzTraP2, band interpolation and Boltzmann transport (24 atoms, 18 bands, 610 irreducible k-points): 9 s on 4 vCPUs (AMD EPYC).", "BoltzTraP2, band interpolation and Boltzmann transport (24 atoms, 18 bands, 1,776 irreducible k-points): 36 s on 32 vCPUs (Intel Xeon).", "Together these used 5.2 vCPU-hours."]}}